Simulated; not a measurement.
{"material": "R-3m ScAlCO(01-12) on Ia-3 Sc₂O₃(100)", "family": "junctions of semiconductors and insulators", "design": {"substrate": "Sc2O3", "film": "ScAlCO", "fit": 1}, "method": "One abrupt interface between two stoichiometric slabs in vacuum, at 0 K, with the film strained to the substrate. Indices are on the axes of each space group's standard setting. Each crystal was relaxed beforehand in r²SCAN+rVV10 in VASP. The learned potential PET-MAD ranked its faces and endings, and with D3 chose the arrangement, and but for magnetic metals and some other magnets set the film's thinning and inner displacements and each slab's far face, which DFT holds as they are. r²SCAN+rVV10 in our DFT code (PAW, 480 eV, dipole correction) relaxed up to 6 Å on each side of the interface, and the same atoms of each slab alone, for up to three pairs of endings. The values are those of the pair with the highest work of separation less the cost of its two cuts, which is the potential's less what the bare slabs gain in DFT. Band edges are those of the unstrained bulk crystals in HSE06, plus any spin–orbit shift from r²SCAN in VASP, lined up by the atoms' potentials in each slab's middle, and followed to the interface along any field there.", "check_against_measurements": {"summary": "The valence offsets were compared with published measurements on 103 pairs, whatever face was measured, and the conduction offsets on 40, many of them derived from measured gaps. They were 0.91 and 0.93 eV off (root mean square). Half of the valence offsets were within 0.38 eV, but 19 missed by over 1 eV, and the worst by 3.9 eV. Sorted afterwards, those with a face that is said to be made neutral by a partly filled plane, or with a warning of a field, did no better than predicting no change, and those with a gap of over 6 eV were about 1.2 eV off. The work and the dipole are unchecked. About a fifth of the library was added after this comparison: most of its magnets, ordered alloys and semimetals, every crystal of over 24 atoms, and those with Pr, Nd or a noble gas.", "properties": {"valence offset": {"bar": "missed, with a mean error in a change of 0.92 eV, against a bar of 0.35 and 1.76 for predicting no change", "least_change_taken_as_resolved": "0.95 eV"}, "conduction offset": {"bar": "missed, with a mean error in a change of 0.70 eV, against a bar of 0.35 and 1.42 for predicting no change", "least_change_taken_as_resolved": "0.95 eV"}}}, "known_limit": "Our DFT code often warns that a k-mesh, which is shifted off Γ, lacks the crystal's symmetry. For 107 bulk crystals with that warning, the HSE06 gaps were within 0.1 eV of VASP's. Its effect on the slabs is untested.", "warnings": ["Only those faces of Sc₂O₃ that have small cells were tried, so it may have one of lower energy.", "Nothing tests how far the two crystals would react in time, or whether this interface could be grown. Other faces, endings or oxygen contents can give very different values."], "caution": "Some of these results are doubtful; see the notes after them.", "substrate": {"formula": "Sc2O3", "space_group": "Ia-3", "lattice_lengths_A": [9.841, 9.841, 9.841], "face": "(100)", "cells_in_the_ending": 1, "outer_planes_before_relaxing": "O, Sc₂ at 1.2 Å, Sc₂ at 1.5 Å, O₇ at 2.3 Å (the cut goes through a plane of O₈, and leaves it partly filled, with O)", "on_the_relaxed_bare_face": "each element's outermost atom lies at a depth of 0.0 Å for O and 1.2 Å for Sc", "hse06_gap_eV": 5.69, "r2scan_rvv10_gap_without_spin_orbit_coupling_eV": 4.42, "spin_orbit_coupling_included": false, "bare_ionisation_energy_eV": 6.22, "bare_electron_affinity_eV": 0.53}, "film": {"formula": "ScAlCO", "space_group": "R-3m", "lattice_lengths_A": [3.268, 3.268, 30.049], "face": "(01-12)", "cells_in_the_ending": 1, "outer_planes_before_relaxing": "Al, O at 0.3 Å, C at 0.8 Å, Sc₂ at 1.5 Å (the cut goes through a plane of Al₂O, and leaves it partly filled, with Al)", "on_the_relaxed_bare_face": "each element's outermost atom lies at a depth of 0.0 Å for Al, 0.1 Å for O, 0.5 Å for C and 1.1 Å for Sc", "note": "The lattice lengths are the unstrained crystal's, and the bare levels the strained film's.", "hse06_gap_eV": 1.17, "r2scan_rvv10_gap_without_spin_orbit_coupling_eV": 0.6, "spin_orbit_coupling_included": false, "bare_ionisation_energy_eV": 3.56, "bare_electron_affinity_eV": 2.39}, "fit": "3 cells of ScAlCO(01-12) on 1 of Sc₂O₃(100), with [2-1-10] along [001], in 96.9 Å² and 352 atoms; the film is strained by +0.4% and −3.4% in the plane and +1.2% along its normal", "values": {"valence_offset_eV": 3.87, "conduction_offset_eV": -0.65, "work_of_separation_J_per_m2": 1.92, "shortest_distance_across_A": 1.8, "interface_dipole_eV": 1.21, "alignment": "straddling (type I), with the lower conduction edge in ScAlCO and the higher valence edge in ScAlCO"}, "standard_errors": {}, "definitions": {"valence_offset_eV": "The film's valence edge less the substrate's.", "conduction_offset_eV": "The film's conduction edge less the substrate's.", "work_of_separation_J_per_m2": "The energy to part the interface into two relaxed slabs, with the film still strained.", "shortest_distance_across_A": "The shortest distance between an atom of the substrate and one of the film.", "interface_dipole_eV": "How far joining raises the film's levels against the substrate's, from where a common vacuum level puts them."}, "search": ["the learned potential PET-MAD, with D3's dispersion, relaxed 96 placings of 2 pairs of endings, and has a work of separation of 2.14 J/m² for this one", "Sc₂O₃ ends, before relaxing and in one cell of its face, in O, Sc₂ at 1.2 Å, Sc₂ at 1.5 Å, O₇ at 2.3 Å (the cut goes through a plane of O₈, and leaves it partly filled, with O)", "ScAlCO ends, before relaxing and in one cell of its face, in Al, O at 0.3 Å, C at 0.8 Å, Sc₂ at 1.5 Å (the cut goes through a plane of Al₂O, and leaves it partly filled, with Al)"], "other_endings": ["in the same DFT with Sc₂O₃ ending in O₂, Sc₂ at 1.2 Å, Sc₂ at 1.5 Å, O₆ at 2.3 Å (the cut goes through a plane of O₈, and leaves it partly filled, with O₂), which ranks 0.68 J/m² behind: valence offset +4.39 eV, conduction offset −0.12 eV, dipole +0.05 eV and work of separation 1.13 J/m², with a bare ionisation energy of 7.90 eV for Sc₂O₃ and Al–O nearest across (its joined cell's furthest atom, of O, moved 0.68 Å)"], "bonding": "shortest distance across 1.80 Å (Al–O, the film's atom first); contacts within 1.17 times their covalent radii and 0.7 Å of both atoms' shortest: Al–O 3.1 per nm² at 1.80–1.91 Å, Sc–O 1.0 per nm² at 1.96 Å, O–Sc 1.0 per nm² at 2.06 Å, C–Sc 3.1 per nm² at 2.13–2.69 Å, Sc–Sc 2.1 per nm² at 3.12–3.16 Å", "structure": {"cell_A": [[9.841, 0.0, 0.0], [0.0, 9.841, 0.0], [0.0, 0.0, 57.6]], "symbols": "O Sc Sc Sc Sc O O O O O O O O O O O Sc Sc Sc Sc Sc Sc Sc Sc O O O O O O O O O O O O Sc Sc Sc Sc Sc Sc Sc Sc O O O O O O O O O O O O Sc Sc Sc Sc Sc Sc Sc Sc O O O O O O O O O O O O Sc Sc Sc Sc Sc Sc Sc Sc O O O O O O O O O O O O Sc Sc Sc Sc Sc Sc Sc Sc O O O O O O O O O O O O Sc Sc Sc Sc Sc Sc Sc Sc O O O O O O O O O O O O Sc Sc Sc Sc Sc Sc Sc Sc O O O O O O O O O O O Sc Sc Sc Sc O Al O C Sc Sc C O Al Al O C Sc Sc C O Al Al O C Sc Sc C O Al Al O C Sc Sc C O Al Al O C Sc Sc C O Al Al O C Sc Sc C O Al Al O C Sc Sc C O Al Al O C Sc Sc C O Al Al O C Sc Sc C O Al Al O C Sc Sc C O Al Al O C Sc Sc C O Al Al O C Sc Sc C O Al Al O C Sc Sc C O Al Al O C Sc Sc C O Al Al O C Sc Sc C O Al Al O C Sc Sc C O Al Al O C Sc Sc C O Al Al O C Sc Sc C O Al Al O C Sc Sc C O Al Al O C Sc Sc C O Al Al O C Sc Sc C O Al Al O C Sc Sc C O Al Al O C Sc Sc C O Al Al O C Sc Sc C O Al", "substrate_atoms": 160, "positions_from_the_learned_potential_A": [[8.39, 6.14, 7.12], [4.57, 7.18, 8.31], [9.37, 7.32, 8.29], [2.41, 0.12, 8.64], [7.64, 4.93, 8.5], [1.34, 8.16, 8.83], [8.88, 3.5, 9.19], [6.15, 6.56, 9.1], [3.66, 1.53, 9.13], [3.5, 5.94, 9.22], [8.45, 8.69, 9.28], [6.58, 0.97, 9.32], [6.22, 3.91, 9.58], [1.18, 1.06, 9.74], [8.75, 6.11, 9.78], [3.91, 8.7, 9.34], [7.35, 7.49, 10.59], [7.42, 2.4, 10.29], [2.57, 2.32, 10.62], [2.43, 7.29, 10.51], [5.1, 0.45, 10.33], [9.69, 4.53, 10.68], [9.76, 9.53, 10.57], [5.03, 5.15, 10.53], [8.8, 1.18, 11.5], [3.89, 3.72, 11.47], [5.93, 8.7, 11.47], [1.1, 6.07, 11.44], [3.43, 1.04, 11.83], [1.53, 8.73, 11.74], [6.45, 6.02, 11.82], [8.31, 3.84, 11.88], [3.75, 6.43, 11.89], [6.11, 1.56, 11.89], [8.65, 8.36, 11.98], [1.2, 3.4, 11.79], [2.49, 4.91, 12.62], [7.33, 0.06, 12.63], [9.48, 2.44, 12.98], [0.35, 7.39, 12.98], [5.26, 7.39, 12.96], [4.62, 2.43, 12.98], [7.37, 4.92, 13.34], [2.47, 9.83, 13.32], [6.09, 3.4, 14.03], [3.75, 8.32, 14.03], [1.17, 1.52, 14.03], [8.67, 6.44, 14.03], [6.44, 8.78, 14.14], [8.32, 1.07, 14.14], [3.4, 3.85, 14.14], [1.52, 5.99, 14.14], [1.07, 8.67, 14.49], [5.99, 6.09, 14.49], [3.85, 1.17, 14.49], [8.78, 3.75, 14.49], [2.46, 2.46, 15.43], [2.46, 7.38, 15.43], [7.38, 7.38, 15.43], [7.38, 2.46, 15.43], [0.0, 5.27, 15.43], [4.92, 9.49, 15.43], [4.92, 4.57, 15.43], [0.0, 0.35, 15.43], [3.85, 6.09, 16.37], [8.78, 8.67, 16.37], [1.07, 3.75, 16.37], [5.99, 1.17, 16.37], [8.32, 5.99, 16.72], [6.44, 3.85, 16.72], [1.52, 1.07, 16.72], [3.4, 8.78, 16.72], [8.67, 1.52, 16.82], [1.17, 6.44, 16.82], [3.75, 3.4, 16.82], [6.09, 8.32, 16.82], [7.38, 0.0, 17.54], [2.46, 4.92, 17.54], [4.57, 7.38, 17.89], [5.27, 2.46, 17.89], [0.35, 2.46, 17.89], [9.49, 7.38, 17.89], [2.46, 0.0, 18.24], [7.38, 4.92, 18.24], [1.17, 8.32, 18.95], [8.67, 3.4, 18.95], [6.09, 6.44, 18.95], [3.75, 1.52, 18.95], [1.52, 3.85, 19.06], [3.4, 5.99, 19.06], [8.32, 8.78, 19.06], [6.44, 1.07, 19.06], [5.99, 3.75, 19.41], [1.07, 1.17, 19.41], [8.78, 6.09, 19.41], [3.85, 8.67, 19.41], [7.38, 7.38, 20.35], [7.38, 2.46, 20.35], [2.46, 2.46, 20.35], [2.46, 7.38, 20.35], [4.92, 0.35, 20.35], [0.0, 4.57, 20.35], [0.0, 9.49, 20.35], [4.92, 5.27, 20.35], [8.78, 1.17, 21.29], [3.85, 3.75, 21.29], [5.99, 8.67, 21.29], [1.07, 6.09, 21.29], [3.4, 1.07, 21.64], [1.52, 8.78, 21.64], [6.44, 5.99, 21.64], [8.32, 3.85, 21.64], [3.75, 6.44, 21.74], [6.09, 1.52, 21.74], [8.67, 8.32, 21.74], [1.17, 3.4, 21.74], [2.48, 4.89, 22.41], [7.38, 0.03, 22.46], [9.49, 2.45, 22.8], [0.34, 7.4, 22.75], [5.23, 7.4, 22.77], [4.58, 2.45, 22.8], [7.36, 4.92, 23.13], [2.46, 9.84, 23.11], [6.11, 3.41, 23.87], [3.74, 8.36, 23.85], [1.19, 1.5, 23.87], [8.65, 6.46, 23.97], [6.4, 8.83, 24.0], [8.33, 1.06, 24.07], [3.43, 3.81, 23.95], [1.49, 5.98, 23.84], [1.0, 8.7, 24.26], [6.03, 6.13, 24.31], [3.91, 1.14, 24.34], [8.73, 3.76, 24.31], [2.51, 2.41, 25.23], [2.39, 7.37, 25.17], [7.3, 7.51, 25.12], [7.4, 2.58, 25.29], [0.13, 5.27, 25.07], [4.7, 9.42, 25.41], [4.93, 4.62, 25.24], [0.13, 0.37, 25.31], [3.68, 5.99, 25.86], [8.82, 8.59, 26.37], [1.11, 3.73, 25.95], [5.84, 1.19, 26.54], [6.42, 3.87, 26.58], [1.53, 1.21, 26.58], [3.15, 8.69, 26.51], [8.7, 1.63, 26.75], [1.01, 6.46, 26.42], [3.74, 3.39, 26.71], [6.09, 8.3, 26.59], [7.43, 0.07, 27.11], [2.37, 5.0, 27.03], [5.26, 2.73, 27.7], [0.52, 2.54, 27.63], [1.18, 4.2, 28.48], [0.98, 6.7, 50.48], [0.98, 8.47, 50.41], [9.18, 5.81, 50.03], [9.18, 9.18, 49.33], [0.97, 4.11, 49.35], [9.18, 2.71, 48.66], [0.98, 0.08, 48.2], [9.18, 6.11, 48.0], [0.98, 1.84, 47.88], [9.18, 7.9, 47.69], [0.98, 5.28, 47.23], [0.99, 8.64, 46.53], [9.18, 3.68, 46.53], [0.99, 2.13, 45.86], [9.19, 9.37, 45.43], [0.96, 5.59, 45.21], [9.2, 1.29, 45.07], [0.99, 7.35, 44.85], [9.17, 4.76, 44.39], [9.18, 8.11, 43.73], [0.98, 3.19, 43.73], [9.19, 1.62, 43.07], [0.97, 8.87, 42.61], [9.16, 5.09, 42.39], [1.0, 0.78, 42.25], [9.19, 6.84, 42.03], [0.97, 4.25, 41.58], [0.98, 7.6, 40.91], [9.18, 2.68, 40.91], [0.99, 1.11, 40.25], [9.17, 8.36, 39.8], [0.96, 4.58, 39.58], [9.2, 0.28, 39.44], [0.99, 6.34, 39.22], [9.17, 3.75, 38.76], [9.18, 7.1, 38.1], [0.98, 2.18, 38.1], [9.19, 0.6, 37.44], [0.97, 7.86, 36.98], [9.16, 4.07, 36.76], [7.56, 9.61, 36.62], [9.19, 5.83, 36.4], [0.97, 3.24, 35.94], [0.98, 6.59, 35.28], [9.18, 1.67, 35.28], [7.55, 0.1, 34.62], [9.17, 7.35, 34.16], [0.96, 3.54, 33.94], [9.19, 9.1, 33.81], [7.57, 5.31, 33.62], [9.18, 2.72, 33.11], [9.19, 6.04, 32.46], [1.0, 1.18, 32.45], [9.18, 9.39, 31.82], [1.02, 6.82, 31.48], [9.19, 3.03, 31.04], [7.54, 8.54, 31.05], [9.22, 4.8, 30.78], [0.96, 2.01, 30.27], [0.92, 5.78, 29.57], [9.18, 0.55, 29.78], [7.54, 8.93, 29.03], [8.99, 6.33, 28.58], [9.29, 8.02, 28.09], [7.54, 6.7, 50.48], [7.54, 8.47, 50.41], [5.9, 5.81, 50.03], [5.9, 9.18, 49.33], [7.54, 4.11, 49.35], [5.9, 2.71, 48.66], [7.54, 0.08, 48.2], [5.9, 6.11, 48.0], [7.54, 1.84, 47.88], [5.9, 7.9, 47.69], [7.54, 5.28, 47.23], [7.55, 8.64, 46.53], [5.9, 3.68, 46.53], [7.55, 2.13, 45.86], [5.91, 9.37, 45.43], [7.52, 5.59, 45.21], [5.92, 1.29, 45.07], [7.55, 7.35, 44.85], [5.89, 4.76, 44.39], [5.9, 8.11, 43.73], [7.54, 3.19, 43.73], [5.91, 1.62, 43.07], [7.53, 8.87, 42.61], [5.88, 5.09, 42.39], [7.56, 0.78, 42.25], [5.91, 6.84, 42.03], [7.53, 4.25, 41.58], [7.54, 7.6, 40.91], [5.9, 2.68, 40.91], [7.55, 1.11, 40.25], [5.89, 8.36, 39.8], [7.52, 4.58, 39.58], [5.92, 0.28, 39.44], [7.55, 6.34, 39.22], [5.89, 3.75, 38.76], [5.9, 7.1, 38.1], [7.54, 2.18, 38.1], [5.91, 0.6, 37.44], [7.53, 7.86, 36.98], [5.88, 4.07, 36.76], [4.28, 9.61, 36.62], [5.91, 5.83, 36.4], [7.53, 3.24, 35.94], [7.54, 6.59, 35.28], [5.9, 1.67, 35.28], [4.27, 0.1, 34.62], [5.89, 7.35, 34.16], [7.55, 3.55, 33.95], [5.91, 9.1, 33.82], [4.27, 5.29, 33.68], [5.9, 2.75, 33.12], [5.91, 5.93, 32.53], [7.54, 1.18, 32.49], [5.92, 9.45, 31.85], [7.5, 6.78, 31.35], [5.88, 3.04, 31.06], [4.25, 8.59, 31.18], [5.81, 4.81, 30.81], [7.52, 2.15, 30.29], [7.53, 5.52, 29.65], [5.88, 0.55, 29.84], [4.31, 8.71, 29.23], [5.93, 6.21, 28.61], [5.87, 7.97, 28.33], [4.26, 6.7, 50.48], [4.26, 8.47, 50.41], [2.62, 5.81, 50.03], [2.62, 9.18, 49.33], [4.25, 4.11, 49.35], [2.62, 2.71, 48.66], [4.26, 0.08, 48.2], [2.62, 6.11, 48.0], [4.26, 1.84, 47.88], [2.62, 7.9, 47.69], [4.26, 5.28, 47.23], [4.27, 8.64, 46.53], [2.62, 3.68, 46.53], [4.27, 2.13, 45.86], [2.63, 9.37, 45.43], [4.24, 5.59, 45.21], [2.64, 1.29, 45.07], [4.27, 7.35, 44.85], [2.61, 4.76, 44.39], [2.62, 8.11, 43.73], [4.26, 3.19, 43.73], [2.63, 1.62, 43.07], [4.25, 8.87, 42.61], [2.6, 5.09, 42.39], [4.28, 0.78, 42.25], [2.63, 6.84, 42.03], [4.25, 4.25, 41.58], [4.26, 7.6, 40.91], [2.62, 2.68, 40.91], [4.27, 1.11, 40.25], [2.61, 8.36, 39.8], [4.24, 4.58, 39.58], [2.64, 0.28, 39.44], [4.27, 6.34, 39.22], [2.61, 3.75, 38.76], [2.62, 7.1, 38.1], [4.26, 2.18, 38.1], [2.63, 0.6, 37.44], [4.25, 7.86, 36.98], [2.6, 4.07, 36.76], [1.0, 9.61, 36.62], [2.63, 5.83, 36.4], [4.25, 3.24, 35.94], [4.26, 6.59, 35.28], [2.62, 1.67, 35.28], [0.99, 0.1, 34.62], [2.61, 7.35, 34.16], [4.26, 3.55, 33.96], [2.62, 9.1, 33.81], [0.93, 5.3, 33.65], [2.62, 2.78, 33.07], [2.6, 5.86, 32.52], [4.24, 1.21, 32.48], [2.62, 9.49, 31.83], [4.25, 6.86, 31.62], [2.62, 3.07, 30.91], [1.01, 8.55, 31.05], [2.68, 4.85, 30.75], [4.29, 2.14, 30.16], [4.28, 5.99, 29.78], [2.62, 0.58, 29.69], [1.01, 8.78, 29.03], [2.73, 6.36, 28.55], [2.72, 8.15, 28.16]], "relaxed_positions_A": [[8.39, 6.14, 7.12], [4.57, 7.18, 8.31], [9.37, 7.32, 8.29], [2.41, 0.12, 8.64], [7.64, 4.93, 8.5], [1.34, 8.16, 8.83], [8.88, 3.5, 9.19], [6.15, 6.56, 9.1], [3.66, 1.53, 9.13], [3.5, 5.94, 9.22], [8.45, 8.69, 9.28], [6.58, 0.97, 9.32], [6.22, 3.91, 9.58], [1.18, 1.06, 9.74], [8.75, 6.11, 9.78], [3.91, 8.7, 9.34], [7.35, 7.49, 10.59], [7.42, 2.4, 10.29], [2.57, 2.32, 10.62], [2.43, 7.29, 10.51], [5.1, 0.45, 10.33], [9.69, 4.53, 10.68], [9.76, 9.53, 10.57], [5.03, 5.15, 10.53], [8.8, 1.18, 11.5], [3.89, 3.72, 11.47], [5.93, 8.7, 11.47], [1.1, 6.07, 11.44], [3.43, 1.04, 11.83], [1.53, 8.73, 11.74], [6.45, 6.02, 11.82], [8.31, 3.84, 11.88], [3.75, 6.43, 11.89], [6.11, 1.56, 11.89], [8.65, 8.36, 11.98], [1.2, 3.4, 11.79], [2.49, 4.91, 12.62], [7.33, 0.06, 12.63], [9.48, 2.44, 12.98], [0.35, 7.39, 12.98], [5.26, 7.39, 12.96], [4.62, 2.43, 12.98], [7.37, 4.92, 13.34], [2.47, 9.83, 13.32], [6.09, 3.4, 14.03], [3.75, 8.32, 14.03], [1.17, 1.52, 14.03], [8.67, 6.44, 14.03], [6.44, 8.78, 14.14], [8.32, 1.07, 14.14], [3.4, 3.85, 14.14], [1.52, 5.99, 14.14], [1.07, 8.67, 14.49], [5.99, 6.09, 14.49], [3.85, 1.17, 14.49], [8.78, 3.75, 14.49], [2.46, 2.46, 15.43], [2.46, 7.38, 15.43], [7.38, 7.38, 15.43], [7.38, 2.46, 15.43], [0.0, 5.27, 15.43], [4.92, 9.49, 15.43], [4.92, 4.57, 15.43], [0.0, 0.35, 15.43], [3.85, 6.09, 16.37], [8.78, 8.67, 16.37], [1.07, 3.75, 16.37], [5.99, 1.17, 16.37], [8.32, 5.99, 16.72], [6.44, 3.85, 16.72], [1.52, 1.07, 16.72], [3.4, 8.78, 16.72], [8.67, 1.52, 16.82], [1.17, 6.44, 16.82], [3.75, 3.4, 16.82], [6.09, 8.32, 16.82], [7.38, 0.0, 17.54], [2.46, 4.92, 17.54], [4.57, 7.38, 17.89], [5.27, 2.46, 17.89], [0.35, 2.46, 17.89], [9.49, 7.38, 17.89], [2.46, 0.0, 18.24], [7.38, 4.92, 18.24], [1.17, 8.32, 18.95], [8.67, 3.4, 18.95], [6.09, 6.44, 18.95], [3.75, 1.52, 18.95], [1.52, 3.85, 19.06], [3.4, 5.99, 19.06], [8.32, 8.78, 19.06], [6.44, 1.07, 19.06], [5.99, 3.75, 19.41], [1.07, 1.17, 19.41], [8.78, 6.09, 19.41], [3.85, 8.67, 19.41], [7.38, 7.38, 20.35], [7.38, 2.46, 20.35], [2.46, 2.46, 20.35], [2.46, 7.38, 20.35], [4.92, 0.35, 20.35], [0.0, 4.57, 20.35], [0.0, 9.49, 20.35], [4.92, 5.27, 20.35], [8.78, 1.17, 21.29], [3.85, 3.75, 21.29], [5.99, 8.67, 21.29], [1.07, 6.09, 21.29], [3.4, 1.07, 21.64], [1.52, 8.78, 21.64], [6.44, 5.99, 21.64], [8.32, 3.85, 21.64], [3.75, 6.44, 21.74], [6.09, 1.52, 21.74], [8.67, 8.32, 21.74], [1.17, 3.4, 21.74], [2.48, 4.89, 22.43], [7.38, 0.03, 22.48], [9.49, 2.45, 22.83], [0.34, 7.4, 22.77], [5.24, 7.4, 22.8], [4.58, 2.45, 22.82], [7.37, 4.92, 23.15], [2.46, 9.84, 23.14], [6.11, 3.4, 23.87], [3.75, 8.36, 23.86], [1.19, 1.5, 23.88], [8.65, 6.46, 23.97], [6.42, 8.82, 24.0], [8.32, 1.05, 24.06], [3.43, 3.82, 23.94], [1.49, 5.97, 23.84], [1.0, 8.7, 24.26], [6.03, 6.13, 24.31], [3.9, 1.14, 24.34], [8.73, 3.76, 24.32], [2.51, 2.41, 25.25], [2.39, 7.37, 25.19], [7.31, 7.51, 25.15], [7.39, 2.57, 25.32], [0.13, 5.27, 25.1], [4.71, 9.43, 25.45], [4.93, 4.61, 25.26], [0.13, 0.37, 25.35], [3.68, 5.98, 25.84], [8.81, 8.59, 26.36], [1.12, 3.74, 25.94], [5.85, 1.21, 26.5], [6.43, 3.88, 26.58], [1.54, 1.22, 26.59], [3.15, 8.69, 26.51], [8.72, 1.64, 26.73], [1.01, 6.45, 26.41], [3.75, 3.4, 26.71], [6.08, 8.3, 26.59], [7.43, 0.07, 27.14], [2.37, 5.01, 27.06], [5.27, 2.74, 27.73], [0.52, 2.55, 27.67], [1.13, 4.23, 28.47], [0.98, 6.71, 50.49], [0.98, 8.48, 50.42], [9.18, 5.82, 50.04], [9.18, 9.18, 49.34], [0.98, 4.11, 49.36], [9.18, 2.71, 48.68], [0.98, 0.08, 48.22], [9.18, 6.12, 48.01], [0.98, 1.84, 47.9], [9.18, 7.9, 47.71], [0.98, 5.29, 47.24], [0.99, 8.64, 46.55], [9.18, 3.69, 46.54], [0.99, 2.14, 45.88], [9.19, 9.38, 45.45], [0.96, 5.6, 45.22], [9.2, 1.3, 45.09], [0.99, 7.36, 44.86], [9.18, 4.77, 44.41], [9.18, 8.11, 43.75], [0.98, 3.19, 43.75], [9.19, 1.62, 43.08], [0.97, 8.87, 42.63], [9.16, 5.09, 42.41], [1.0, 0.79, 42.27], [9.19, 6.85, 42.05], [0.97, 4.26, 41.59], [0.98, 7.61, 40.93], [9.18, 2.69, 40.93], [0.99, 1.12, 40.27], [9.17, 8.37, 39.81], [0.96, 4.59, 39.59], [9.2, 0.28, 39.45], [0.99, 6.34, 39.23], [9.18, 3.75, 38.78], [9.18, 7.1, 38.11], [0.98, 2.18, 38.11], [9.19, 0.61, 37.45], [0.97, 7.86, 37.0], [9.16, 4.08, 36.77], [7.56, 9.62, 36.64], [9.19, 5.84, 36.41], [0.97, 3.25, 35.96], [0.98, 6.6, 35.3], [9.18, 1.68, 35.3], [7.55, 0.1, 34.64], [9.17, 7.35, 34.18], [0.96, 3.56, 33.95], [9.19, 9.1, 33.83], [7.57, 5.32, 33.63], [9.18, 2.71, 33.12], [9.19, 6.07, 32.48], [1.0, 1.2, 32.46], [9.18, 9.41, 31.83], [1.03, 6.84, 31.5], [9.2, 3.05, 31.05], [7.54, 8.54, 31.07], [9.24, 4.82, 30.81], [0.96, 2.03, 30.27], [0.92, 5.82, 29.59], [9.19, 0.56, 29.82], [7.54, 8.95, 29.03], [8.96, 6.34, 28.6], [9.26, 8.02, 28.13], [7.54, 6.71, 50.49], [7.54, 8.48, 50.42], [5.9, 5.82, 50.04], [5.9, 9.18, 49.34], [7.54, 4.11, 49.36], [5.9, 2.71, 48.68], [7.54, 0.08, 48.22], [5.9, 6.12, 48.01], [7.54, 1.84, 47.9], [5.9, 7.9, 47.71], [7.54, 5.29, 47.24], [7.55, 8.64, 46.55], [5.9, 3.69, 46.54], [7.55, 2.14, 45.88], [5.91, 9.38, 45.45], [7.52, 5.6, 45.22], [5.92, 1.3, 45.09], [7.55, 7.36, 44.86], [5.9, 4.77, 44.41], [5.9, 8.11, 43.75], [7.54, 3.19, 43.75], [5.91, 1.62, 43.08], [7.53, 8.87, 42.63], [5.88, 5.09, 42.41], [7.56, 0.79, 42.27], [5.91, 6.85, 42.05], [7.54, 4.26, 41.59], [7.54, 7.61, 40.93], [5.9, 2.69, 40.93], [7.55, 1.12, 40.27], [5.89, 8.37, 39.81], [7.52, 4.59, 39.59], [5.92, 0.28, 39.45], [7.55, 6.34, 39.23], [5.9, 3.75, 38.78], [5.9, 7.1, 38.11], [7.54, 2.18, 38.11], [5.91, 0.61, 37.45], [7.53, 7.86, 37.0], [5.88, 4.08, 36.77], [4.28, 9.62, 36.64], [5.91, 5.84, 36.41], [7.54, 3.25, 35.96], [7.54, 6.6, 35.3], [5.9, 1.68, 35.3], [4.27, 0.1, 34.64], [5.89, 7.35, 34.18], [7.55, 3.57, 33.96], [5.91, 9.1, 33.84], [4.28, 5.3, 33.69], [5.9, 2.75, 33.12], [5.91, 5.96, 32.55], [7.54, 1.2, 32.51], [5.92, 9.47, 31.87], [7.51, 6.78, 31.36], [5.87, 3.06, 31.05], [4.25, 8.59, 31.19], [5.81, 4.82, 30.84], [7.52, 2.2, 30.27], [7.53, 5.46, 29.69], [5.88, 0.55, 29.87], [4.32, 8.73, 29.23], [5.94, 6.2, 28.64], [5.88, 7.95, 28.36], [4.26, 6.71, 50.49], [4.26, 8.48, 50.42], [2.62, 5.82, 50.04], [2.62, 9.18, 49.34], [4.26, 4.11, 49.36], [2.62, 2.71, 48.68], [4.26, 0.08, 48.22], [2.62, 6.12, 48.01], [4.26, 1.84, 47.9], [2.62, 7.9, 47.71], [4.26, 5.29, 47.24], [4.27, 8.64, 46.55], [2.62, 3.69, 46.54], [4.27, 2.14, 45.88], [2.63, 9.38, 45.45], [4.24, 5.6, 45.22], [2.64, 1.3, 45.09], [4.27, 7.36, 44.86], [2.61, 4.77, 44.41], [2.62, 8.11, 43.75], [4.26, 3.19, 43.75], [2.63, 1.62, 43.08], [4.25, 8.87, 42.63], [2.6, 5.09, 42.41], [4.28, 0.79, 42.27], [2.63, 6.85, 42.05], [4.26, 4.26, 41.59], [4.26, 7.61, 40.93], [2.62, 2.69, 40.93], [4.27, 1.12, 40.27], [2.61, 8.37, 39.81], [4.24, 4.59, 39.59], [2.64, 0.28, 39.45], [4.27, 6.34, 39.23], [2.61, 3.75, 38.78], [2.62, 7.1, 38.11], [4.26, 2.18, 38.11], [2.63, 0.61, 37.45], [4.25, 7.86, 37.0], [2.6, 4.08, 36.77], [1.0, 9.62, 36.64], [2.63, 5.84, 36.41], [4.26, 3.25, 35.96], [4.26, 6.6, 35.3], [2.62, 1.68, 35.3], [0.99, 0.1, 34.64], [2.61, 7.35, 34.18], [4.26, 3.56, 33.97], [2.62, 9.1, 33.83], [0.93, 5.31, 33.66], [2.62, 2.8, 33.07], [2.6, 5.87, 32.54], [4.24, 1.21, 32.52], [2.62, 9.52, 31.84], [4.25, 6.87, 31.62], [2.62, 3.09, 30.91], [1.02, 8.57, 31.06], [2.67, 4.87, 30.75], [4.29, 2.18, 30.11], [4.28, 5.96, 29.8], [2.62, 0.59, 29.71], [1.01, 8.77, 29.04], [2.74, 6.37, 28.56], [2.73, 8.16, 28.19]], "largest_force_eV_per_A": 0.026}, "notes_on_the_results": {"warnings": ["Sc₂O₃'s bare levels, and so the dipole, are those of its partly filled plane, and may be far from a real surface's. So may the line-up, where the crystals hardly bond.", "In the slab of ScAlCO, the elements' potentials have shifted from the bulk's by amounts that differ by 0.25 eV, and their mean places its edges.", "ScAlCO's bare levels, and so the dipole, are those of its partly filled plane, and may be far from a real surface's. So may the line-up, where the crystals hardly bond."]}, "run_times": ["structure search with the learned potential PET-MAD and D3 (352 atoms): 2,110 s on 16 vCPUs (AMD EPYC).", "r²SCAN+rVV10 potentials and edges of a bulk crystal in our DFT code, 2 runs (8 to 40 atoms): 5 to 10 s each on 16 vCPUs (AMD EPYC, Intel Xeon).", "HSE06 band edges of a bulk crystal in our DFT code (40 atoms): 41 s on 60 vCPUs (AMD EPYC).", "HSE06 band edges of a bulk crystal in our DFT code (8 atoms): 6 s on 16 vCPUs (AMD EPYC).", "r²SCAN+rVV10 relaxation of a slab in our DFT code, 5 runs (160 to 352 atoms): 117 to 2,183 s each on 16 vCPUs (AMD EPYC).", "r²SCAN+rVV10 single point of a slab in our DFT code, 5 runs (160 to 352 atoms): 60 to 397 s each on 16 vCPUs (AMD EPYC)."]}